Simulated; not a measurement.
{"material": "Fm-3m TaC(100) on I4/mmm Ba₂SnO₄(001)", "family": "metals on semiconductors and insulators", "design": {"substrate": "Ba2SnO4", "film": "TaC", "fit": 1}, "method": "One abrupt interface between two stoichiometric slabs in vacuum, at 0 K, with the film strained to the substrate. Indices are on the axes of each space group's standard setting. Each crystal was relaxed beforehand in r²SCAN+rVV10 in VASP. The learned potential PET-MAD ranked its faces and endings, and with D3 chose the arrangement, and but for magnetic metals and some other magnets set the film's thinning and inner displacements and each slab's far face, which DFT holds as they are. r²SCAN+rVV10 in our DFT code (PAW, 480 eV, dipole correction) relaxed up to 6 Å on each side of the interface, and the same atoms of each slab alone, for up to three pairs of endings. The values are those of the pair with the highest work of separation less the cost of its two cuts, which is the potential's less what the bare slabs gain in DFT. Band edges are those of the unstrained bulk crystals in HSE06, plus any spin–orbit shift from r²SCAN in VASP, lined up by the atoms' potentials in each slab's middle, and followed to the interface along any field there.", "check_against_measurements": {"summary": "The barriers were compared with published measurements on 249 pairs, whatever face was measured and with a pair's two barriers related by its measured gap, and were 0.45 eV off for electrons and 0.53 for holes (root mean square), with the largest misses on wide gaps. Their differences between two substrates under one metal beat predicting none, though for electrons only narrowly without the gaps of over 5 eV, but those between two metals on one substrate didn't: they were 0.44 eV off against 0.38, though 70% of those measured at 0.2 eV or more had the right sign. The works were compared with those of 62 pairs, mostly from liquid drops on ceramics or glass and then raised by 28% (the median by which the solid metals' calculated surface energies exceed their liquids' measured surface tensions), and were 0.76 J/m² too high on average, most of all on nitrides, SiC and diamond, and their differences were worse than predicting none (1.04 against 0.54 J/m²). The dipole is unchecked. Where two metals' barriers were calculated to differ by 0.65 eV or more, the measured difference was typically a third of that, so a ranking of metals is the calculation's, and may not hold in real contacts. The 25 electron barriers that were calculated at 0.6 eV or less, with 1.5 eV or more for holes, were 0.5 eV too low on average. About a fifth of the library was added after this comparison: most of its magnets, ordered alloys and semimetals, every crystal of over 24 atoms, and those with Pr, Nd or a noble gas. Eleven electron barriers with those metals, seven of them Cr's, were then 0.77 eV off, or 0.43 without Cr on BN, which was 2.2 eV too low. Three more were stopped unfinished.", "properties": {"electron barrier": {"bar": "missed, with an error in a change of substrate of 0.63 eV, against a bar of 0.40 and 1.31 for predicting no change", "least_change_taken_as_resolved": "0.65 eV"}, "hole barrier": {"bar": "missed, with an error in a change of substrate of 0.80 eV, against a bar of 0.40 and 1.71 for predicting no change", "least_change_taken_as_resolved": "0.8 eV"}}, "failed": {"a barrier's change between two metals on one substrate": "an error of 0.44 eV, against a bar of 0.40 and 0.38 for predicting no change", "work of separation": "an error in a change of 1.04 J/m², against a bar of 0.45 and 0.54 for predicting no change"}}, "warnings": ["Nothing tests how far the two crystals would react in time, or whether this interface could be grown. Other faces, endings or oxygen contents can give very different values."], "caution": "Some of these results are doubtful; see the notes after them.", "substrate": {"formula": "Ba2SnO4", "space_group": "I4/mmm", "lattice_lengths_A": [4.144, 4.144, 13.277], "face": "(001)", "cells_in_the_ending": 1, "outer_planes_before_relaxing": "BaO, SnO₂ at 2.1 Å", "on_the_relaxed_bare_face": "each element's outermost atom lies at a depth of 0.0 Å for O, 0.1 Å for Ba and 2.0 Å for Sn", "hse06_gap_eV": 4.42, "r2scan_rvv10_gap_without_spin_orbit_coupling_eV": 3.47, "spin_orbit_coupling_included": true, "bare_ionisation_energy_eV": 4.86, "bare_electron_affinity_eV": 0.44}, "film": {"formula": "TaC", "space_group": "Fm-3m", "lattice_lengths_A": [4.455, 4.455, 4.455], "face": "(100)", "cells_in_the_ending": 1, "outer_planes_before_relaxing": "TaC, TaC at 2.2 Å", "on_the_relaxed_bare_face": "each element's outermost atom lies at a depth of 0.0 Å for C and 0.2 Å for Ta", "note": "The lattice lengths are the unstrained crystal's, and the bare levels the strained film's.", "bare_work_function_eV": 3.68}, "fit": "9 cells of TaC(100) on 5 of Ba₂SnO₄(001), with [01-1] along [2-10], in 85.9 Å² and 213 atoms; the film is strained by −2.0% and −2.0% in the plane and +0.7% along its normal", "values": {"electron_barrier_eV": 0.88, "hole_barrier_eV": 3.54, "work_of_separation_J_per_m2": 0.8, "shortest_distance_across_A": 1.85, "interface_dipole_eV": 2.36}, "standard_errors": {}, "definitions": {"electron_barrier_eV": "The substrate's conduction edge less the Fermi level.", "hole_barrier_eV": "The Fermi level less the substrate's valence edge.", "work_of_separation_J_per_m2": "The energy to part the interface into two relaxed slabs, with the film still strained.", "shortest_distance_across_A": "The shortest distance between an atom of the substrate and one of the film.", "interface_dipole_eV": "How far joining raises the film's levels against the substrate's, from where a common vacuum level puts them."}, "search": ["the learned potential PET-MAD, with D3's dispersion, relaxed 32 placings, and has a work of separation of 0.91 J/m² for this one", "Ba₂SnO₄ ends, before relaxing and in one cell of its face, in BaO, SnO₂ at 2.1 Å", "TaC ends, before relaxing and in one cell of its face, in TaC, TaC at 2.2 Å"], "other_endings": [], "bonding": "shortest distance across 1.85 Å (Ta–O, the film's atom first); contacts within 1.17 times their covalent radii and 0.7 Å of both atoms' shortest: Ta–O 1.2 per nm² at 1.85 Å, C–Ba 1.2 per nm² at 3.09 Å, Ta–Ba 9.3 per nm² at 3.57–3.99 Å", "structure": {"cell_A": [[4.144, 8.288, 0.0], [-8.288, 4.144, 0.0], [0.0, 0.0, 46.08]], "symbols": "O Ba Sn O O Ba O O Ba Sn O O Ba O O Ba Sn O O Ba O O Ba Sn O O Ba O O Ba Sn O O Ba O O Ba Sn O O Ba O O Ba Sn O O Ba O O Ba Sn O O Ba O O Ba Sn O O Ba O O Ba Sn O O Ba O O Ba Sn O O Ba O O Ba Sn O O Ba O O Ba Sn O O Ba O O Ba Sn O O Ba O O Ba Sn O O Ba O Ta C Ta C Ta C Ta C Ta C Ta C Ta C Ta C Ta C Ta C Ta C Ta C Ta C Ta C Ta C Ta C Ta C Ta C Ta C Ta C Ta C Ta C Ta C Ta C Ta C Ta C Ta C Ta C Ta C Ta C Ta C Ta C Ta C Ta C Ta C Ta C Ta C Ta C Ta C Ta C Ta C Ta C Ta C Ta C Ta C Ta C Ta C Ta C Ta C Ta C Ta C Ta C Ta C Ta C", "substrate_atoms": 105, "positions_from_the_learned_potential_A": [[-4.15, 4.15, 7.08], [-2.07, 6.22, 7.18], [-4.15, 4.14, 9.12], [-2.07, 4.14, 9.12], [-4.15, 6.22, 9.12], [-2.08, 6.22, 11.06], [-4.14, 4.15, 11.19], [-2.07, 6.22, 13.68], [-4.14, 4.14, 13.81], [-2.07, 6.22, 15.76], [-4.14, 6.22, 15.76], [-2.07, 4.14, 15.76], [-0.0, 8.29, 17.7], [-2.07, 6.22, 17.83], [-4.04, 4.17, 20.35], [-2.1, 6.24, 20.44], [-4.12, 4.14, 22.41], [-2.0, 4.16, 22.58], [-4.14, 6.22, 22.44], [-2.11, 6.35, 24.41], [-0.05, 8.34, 24.43], [-4.15, 8.29, 7.08], [-2.07, 10.36, 7.18], [-4.15, 8.29, 9.12], [-2.07, 8.29, 9.12], [-4.15, 10.36, 9.12], [-2.08, 10.36, 11.06], [-4.14, 8.29, 11.19], [-2.07, 10.36, 13.68], [-4.14, 8.29, 13.81], [-2.07, 10.36, 15.76], [-4.14, 10.36, 15.76], [-2.07, 8.29, 15.76], [-4.14, 4.14, 17.7], [-2.07, 10.36, 17.83], [-4.24, 8.26, 20.35], [-2.07, 10.36, 20.46], [-4.16, 8.29, 22.41], [-2.07, 8.27, 22.32], [-4.16, 10.37, 22.32], [-2.07, 10.36, 24.4], [-4.19, 4.08, 24.43], [-0.0, 0.0, 7.08], [-6.22, 6.22, 7.18], [4.14, 8.29, 9.12], [-6.22, 4.14, 9.12], [-0.0, 2.07, 9.12], [-6.22, 6.22, 11.06], [-0.0, 0.0, 11.19], [-6.22, 6.22, 13.68], [-8.29, 4.14, 13.81], [-6.22, 6.22, 15.76], [0.0, 2.07, 15.76], [-6.22, 4.14, 15.76], [-4.14, 8.29, 17.7], [-6.22, 6.22, 17.83], [-0.03, 0.1, 20.35], [-6.18, 6.19, 20.44], [0.01, 0.02, 22.41], [-6.2, 4.16, 22.32], [-0.01, 2.14, 22.58], [-6.18, 6.09, 24.41], [-4.09, 8.35, 24.43], [-0.0, 4.15, 7.08], [2.07, 6.22, 7.18], [-0.0, 4.14, 9.12], [2.07, 4.14, 9.12], [-0.0, 6.22, 9.12], [2.07, 6.22, 11.06], [-0.0, 4.15, 11.19], [2.07, 6.22, 13.68], [0.0, 4.14, 13.81], [2.07, 6.22, 15.76], [0.0, 6.22, 15.76], [-6.22, 8.29, 15.76], [4.14, 8.29, 17.7], [2.07, 6.22, 17.83], [0.0, 4.14, 20.27], [2.1, 6.25, 20.44], [0.01, 4.14, 22.26], [2.01, 4.13, 22.57], [0.02, 6.14, 22.58], [2.2, 6.25, 24.41], [-4.08, 12.39, 24.43], [-0.0, 8.29, 7.08], [-2.07, 2.07, 7.18], [-0.0, 8.29, 9.12], [2.07, 8.29, 9.12], [-4.15, 2.07, 9.12], [-2.08, 2.07, 11.06], [-0.0, 8.29, 11.19], [-2.07, 2.07, 13.68], [0.0, 8.29, 13.81], [-2.07, 2.07, 15.76], [-4.14, 2.07, 15.76], [2.07, 8.29, 15.76], [-0.0, 4.14, 17.7], [-2.07, 2.07, 17.83], [0.04, 8.19, 20.35], [-2.09, 2.04, 20.44], [-0.0, 8.27, 22.41], [2.08, 8.29, 22.44], [-4.12, 2.06, 22.32], [-2.2, 2.03, 24.41], [0.03, 4.14, 25.33], [-3.42, 7.6, 38.76], [-4.11, 9.67, 39.0], [-5.5, 6.9, 36.61], [-3.43, 7.59, 36.69], [-3.43, 7.59, 34.43], [-2.73, 5.52, 34.43], [-5.5, 6.9, 32.15], [-3.43, 7.59, 32.22], [-3.41, 7.6, 30.01], [-5.49, 6.91, 29.93], [-5.48, 6.91, 27.89], [-3.42, 7.59, 27.61], [-2.04, 10.36, 38.76], [-6.87, 4.14, 39.0], [-4.12, 9.66, 36.61], [-2.04, 10.35, 36.69], [-2.04, 10.35, 34.43], [-1.35, 8.28, 34.43], [-4.11, 9.67, 32.15], [-2.04, 10.36, 32.21], [-2.05, 10.36, 30.0], [-4.13, 9.66, 29.93], [-4.11, 9.66, 27.86], [-2.04, 10.36, 27.55], [-4.8, 4.83, 38.76], [-5.49, 6.9, 39.0], [-6.88, 4.14, 36.61], [-4.81, 4.83, 36.69], [-4.81, 4.83, 34.43], [-4.12, 2.76, 34.43], [-6.88, 4.14, 32.15], [-4.81, 4.83, 32.22], [-4.82, 4.82, 30.02], [-6.89, 4.15, 29.92], [-6.89, 4.14, 27.86], [-4.81, 4.84, 27.62], [-0.66, 6.21, 38.76], [-1.35, 8.28, 39.0], [-2.73, 5.52, 36.61], [-0.66, 6.21, 36.69], [-0.66, 6.21, 34.43], [0.03, 4.14, 34.43], [-2.73, 5.52, 32.15], [-0.66, 6.21, 32.21], [-0.65, 6.15, 29.99], [-2.74, 5.52, 29.94], [-2.75, 5.52, 27.89], [-0.67, 6.21, 27.59], [0.72, 8.98, 38.76], [-4.11, 2.76, 39.0], [-1.35, 8.28, 36.61], [0.72, 8.97, 36.69], [0.72, 8.97, 34.43], [1.41, 6.9, 34.43], [-1.35, 8.29, 32.15], [0.72, 8.97, 32.22], [0.71, 8.99, 30.01], [-1.35, 8.28, 29.93], [-1.34, 8.29, 27.86], [0.73, 8.98, 27.61], [-2.04, 3.45, 38.76], [-2.73, 5.52, 39.0], [-4.12, 2.76, 36.61], [-2.04, 3.45, 36.69], [-2.04, 3.45, 34.43], [-1.35, 1.38, 34.43], [-4.12, 2.76, 32.15], [-2.04, 3.45, 32.21], [-1.99, 3.46, 29.99], [-4.11, 2.77, 29.93], [-4.12, 2.77, 27.86], [-2.04, 3.45, 27.59], [2.1, 4.83, 38.76], [1.41, 6.9, 39.0], [0.03, 4.14, 36.61], [2.1, 4.83, 36.69], [2.1, 4.83, 34.43], [-5.5, 6.9, 34.43], [0.03, 4.14, 32.21], [2.1, 4.83, 32.21], [2.04, 4.82, 29.99], [0.03, 4.14, 29.93], [0.03, 4.14, 27.17], [2.1, 4.84, 27.59], [3.48, 7.6, 38.76], [-1.35, 1.38, 39.0], [1.41, 6.9, 36.61], [3.48, 7.59, 36.69], [3.48, 7.59, 34.43], [-4.12, 9.66, 34.43], [1.41, 6.9, 32.15], [3.48, 7.59, 32.22], [3.49, 7.58, 30.02], [1.4, 6.91, 29.93], [1.4, 6.92, 27.89], [3.47, 7.59, 27.62], [0.72, 2.07, 38.76], [0.03, 4.14, 39.0], [-1.35, 1.38, 36.61], [0.72, 2.07, 36.69], [0.72, 2.07, 34.43], [-6.88, 4.14, 34.43], [-1.35, 1.38, 32.15], [0.72, 2.07, 32.21], [0.71, 2.13, 29.99], [-1.35, 1.37, 29.93], [-1.34, 1.37, 27.89], [0.72, 2.07, 27.59]], "relaxed_positions_A": [[-4.15, 4.15, 7.08], [-2.07, 6.22, 7.18], [-4.15, 4.14, 9.12], [-2.07, 4.14, 9.12], [-4.15, 6.22, 9.12], [-2.08, 6.22, 11.06], [-4.14, 4.15, 11.19], [-2.07, 6.22, 13.68], [-4.14, 4.14, 13.81], [-2.07, 6.22, 15.76], [-4.14, 6.22, 15.76], [-2.07, 4.14, 15.76], [0.0, 8.29, 17.7], [-2.07, 6.22, 17.83], [-4.04, 4.18, 20.34], [-2.1, 6.23, 20.46], [-4.13, 4.14, 22.41], [-2.0, 4.16, 22.55], [-4.14, 6.22, 22.42], [-2.1, 6.35, 24.45], [-0.07, 8.34, 24.41], [-4.15, 8.29, 7.08], [-2.07, 10.36, 7.18], [-4.15, 8.29, 9.12], [-2.07, 8.29, 9.12], [-4.15, 10.36, 9.12], [-2.08, 10.36, 11.06], [-4.14, 8.29, 11.19], [-2.07, 10.36, 13.68], [-4.14, 8.29, 13.81], [-2.07, 10.36, 15.76], [-4.14, 10.36, 15.76], [-2.07, 8.29, 15.76], [-4.14, 4.14, 17.7], [-2.07, 10.36, 17.83], [-4.24, 8.25, 20.34], [-2.07, 10.36, 20.48], [-4.16, 8.29, 22.4], [-2.08, 8.27, 22.3], [-4.16, 10.37, 22.3], [-2.07, 10.36, 24.43], [-4.19, 4.07, 24.41], [-0.0, 0.0, 7.08], [-6.22, 6.22, 7.18], [4.14, 8.29, 9.12], [-6.22, 4.14, 9.12], [-0.0, 2.07, 9.12], [-6.22, 6.22, 11.06], [-0.0, 0.0, 11.19], [-6.22, 6.22, 13.68], [-8.29, 4.14, 13.81], [-6.22, 6.22, 15.76], [0.0, 2.07, 15.76], [-6.22, 4.14, 15.76], [-4.14, 8.29, 17.7], [-6.22, 6.22, 17.83], [-0.03, 0.1, 20.34], [-6.18, 6.2, 20.46], [0.01, 0.02, 22.4], [-6.21, 4.16, 22.3], [-0.01, 2.14, 22.55], [-6.19, 6.08, 24.45], [-4.09, 8.36, 24.41], [-0.0, 4.15, 7.08], [2.07, 6.22, 7.18], [-0.0, 4.14, 9.12], [2.07, 4.14, 9.12], [-0.0, 6.22, 9.12], [2.07, 6.22, 11.06], [-0.0, 4.15, 11.19], [2.07, 6.22, 13.68], [0.0, 4.14, 13.81], [2.07, 6.22, 15.76], [0.0, 6.22, 15.76], [-6.22, 8.29, 15.76], [4.14, 8.29, 17.7], [2.07, 6.22, 17.83], [0.0, 4.14, 20.27], [2.09, 6.24, 20.46], [0.0, 4.14, 22.28], [2.01, 4.13, 22.55], [0.02, 6.15, 22.55], [2.21, 6.24, 24.45], [-4.07, 12.38, 24.41], [-0.0, 8.29, 7.08], [-2.07, 2.07, 7.18], [-0.0, 8.29, 9.12], [2.07, 8.29, 9.12], [-4.15, 2.07, 9.12], [-2.08, 2.07, 11.06], [-0.0, 8.29, 11.19], [-2.07, 2.07, 13.68], [0.0, 8.29, 13.81], [-2.07, 2.07, 15.76], [-4.14, 2.07, 15.76], [2.07, 8.29, 15.76], [0.0, 4.14, 17.7], [-2.07, 2.07, 17.83], [0.04, 8.18, 20.34], [-2.09, 2.04, 20.46], [-0.0, 8.27, 22.41], [2.07, 8.29, 22.42], [-4.12, 2.07, 22.3], [-2.2, 2.04, 24.45], [0.03, 4.14, 25.29], [-3.42, 7.6, 38.74], [-4.11, 9.67, 38.98], [-5.5, 6.9, 36.59], [-3.43, 7.59, 36.67], [-3.43, 7.59, 34.41], [-2.74, 5.52, 34.41], [-5.52, 6.91, 32.13], [-3.43, 7.58, 32.21], [-3.4, 7.64, 30.01], [-5.48, 6.9, 29.91], [-5.49, 6.91, 27.86], [-3.42, 7.58, 27.6], [-2.04, 10.36, 38.74], [-6.88, 4.14, 38.98], [-4.12, 9.67, 36.59], [-2.05, 10.36, 36.67], [-2.05, 10.36, 34.41], [-1.35, 8.28, 34.41], [-4.1, 9.67, 32.12], [-2.05, 10.36, 32.22], [-2.05, 10.36, 29.99], [-4.15, 9.65, 29.9], [-4.12, 9.65, 27.84], [-2.05, 10.36, 27.52], [-4.8, 4.83, 38.74], [-5.5, 6.9, 38.98], [-6.88, 4.14, 36.59], [-4.81, 4.83, 36.67], [-4.81, 4.83, 34.41], [-4.12, 2.76, 34.41], [-6.88, 4.12, 32.12], [-4.8, 4.84, 32.21], [-4.84, 4.79, 30.01], [-6.89, 4.17, 29.9], [-6.89, 4.14, 27.84], [-4.82, 4.85, 27.61], [-0.66, 6.22, 38.74], [-1.35, 8.29, 38.98], [-2.74, 5.52, 36.59], [-0.67, 6.21, 36.67], [-0.66, 6.21, 34.41], [0.03, 4.14, 34.41], [-2.71, 5.51, 32.13], [-0.67, 6.23, 32.21], [-0.64, 6.13, 30.01], [-2.76, 5.53, 29.91], [-2.74, 5.51, 27.86], [-0.67, 6.21, 27.58], [0.72, 8.98, 38.74], [-4.11, 2.76, 38.98], [-1.36, 8.28, 36.59], [0.72, 8.97, 36.67], [0.72, 8.97, 34.41], [1.41, 6.9, 34.41], [-1.36, 8.3, 32.12], [0.73, 8.97, 32.21], [0.67, 9.0, 30.01], [-1.34, 8.25, 29.9], [-1.34, 8.29, 27.84], [0.73, 8.98, 27.61], [-2.04, 3.45, 38.74], [-2.73, 5.52, 38.98], [-4.12, 2.76, 36.59], [-2.05, 3.45, 36.67], [-2.05, 3.45, 34.41], [-1.35, 1.38, 34.41], [-4.14, 2.76, 32.12], [-2.06, 3.45, 32.21], [-1.96, 3.47, 30.01], [-4.08, 2.77, 29.9], [-4.12, 2.77, 27.84], [-2.04, 3.44, 27.58], [2.1, 4.83, 38.74], [1.41, 6.9, 38.98], [0.03, 4.14, 36.59], [2.1, 4.83, 36.67], [2.1, 4.83, 34.41], [-5.5, 6.9, 34.41], [0.03, 4.14, 32.17], [2.11, 4.84, 32.21], [2.02, 4.81, 30.01], [0.03, 4.14, 29.86], [0.02, 4.14, 27.14], [2.1, 4.84, 27.58], [3.48, 7.6, 38.74], [-1.35, 1.38, 38.98], [1.41, 6.9, 36.59], [3.48, 7.59, 36.67], [3.48, 7.59, 34.41], [-4.12, 9.66, 34.41], [1.4, 6.88, 32.13], [3.47, 7.6, 32.21], [3.52, 7.56, 30.01], [1.41, 6.92, 29.91], [1.4, 6.91, 27.86], [3.46, 7.59, 27.61], [0.72, 2.07, 38.74], [0.03, 4.14, 38.98], [-1.36, 1.38, 36.59], [0.72, 2.07, 36.67], [0.72, 2.07, 34.41], [-6.88, 4.14, 34.41], [-1.35, 1.4, 32.13], [0.72, 2.05, 32.21], [0.7, 2.15, 30.01], [-1.36, 1.36, 29.91], [-1.35, 1.37, 27.86], [0.72, 2.07, 27.58]], "largest_force_eV_per_A": 0.056}, "notes_on_the_results": {"known_limit": "Against measurements of liquid metals on crystals with a gap, this method's works of separation did worse than predicting no change. They are those of ideal, clean faces, and can be many times the measured ones, above all on diamond, SiC and nitrides. Our DFT code often warns that a k-mesh, which is shifted off Γ, lacks the crystal's symmetry. For 107 bulk crystals with that warning, the HSE06 gaps were within 0.1 eV of VASP's. Its effect on the slabs is untested. ", "warnings": ["The crystals have begun to react or mix, and the values include that. These atoms have lost at least half of their shortest bonds to their own crystal, and are bonded to the other: 1 O of Ba₂SnO₄ (from Sn to Ta)."]}, "run_times": ["structure search with the learned potential PET-MAD and D3 (213 atoms): 441 s on 16 vCPUs (AMD EPYC).", "r²SCAN+rVV10 potentials and edges of a bulk crystal in our DFT code (7 atoms): 5 s on 16 vCPUs (AMD EPYC).", "HSE06 band edges of a bulk crystal in our DFT code (7 atoms): 8 s on 16 vCPUs (Intel Xeon).", "r²SCAN+rVV10 relaxation of a slab in our DFT code, 3 runs (105 to 213 atoms): 54 to 1,132 s each on 16 vCPUs (AMD EPYC, Intel Xeon).", "r²SCAN+rVV10 single point of a slab in our DFT code (213 atoms): 284 s on 60 vCPUs (AMD EPYC).", "r²SCAN+rVV10 single point of a slab in our DFT code, 2 runs (105 to 108 atoms): 84 to 162 s each on 16 vCPUs (AMD EPYC, Intel Xeon)."]}